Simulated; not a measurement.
{"series": "Reactions of Sc(N(CH3)2)3 in the gas: abstraction at C–H", "what_changes": "the other molecule", "about": "These values are gathered from the members' own records, and the series may have further members that aren't given here. A pair of members is compared in the methods that have both. The methods disagree on it if two put it in opposite orders, each by more than any stated margin, and it's otherwise too close to tell if one is within that margin. Signs are counted likewise. A percentage is null where the mean size is within the margin. Agreement between methods doesn't show that they're right.", "quantities": [{"quantity": "the reaction's enthalpy at 298 K, in kJ/mol", "methods_and_checks": ["Single points in def2-TZVPD in PySCF, on ωB97X-D3(BJ) structures (or in a few cases ωB97X-V's) that the learned potential OrbMol-v2 proposed, with harmonic thermal terms. Each is one reaction of free molecules in the gas, which was listed by rule, and the pair may react faster in another way. Against measurements on small molecules, ωB97M-V missed three of our five marks. Its reaction enthalpies are off by 7 kJ/mol on average (8%) in 27 cases with no transition metal, which passed, and by 20 (24%) in 14 with one, which missed. Its 16 rates of abstraction are off threefold on average, which passed. Its 12 other rates are off twentyfold, and their changes between like cases by 106%, which missed. The worst are its only two of transition metals: Ti(NMe2)4 with NH3 is ten million times too slow, for no known reason, and Fe(CO)4 with H2, which changes spin, 20,000 times too fast. Its 20 activation energies are off by 7 kJ/mol (42%), which missed. In that order CCSD(T), which lacks that Ti case, is off by 6%, 16%, elevenfold, eightfold and 21%. Four more cases have no calculated rate. Nearly all the rates are of silanes and germanes, and none is of Mo, W, Ru, Rh or Ir, nor of an exchange between centres, a silylation, an addition to an oxo or a transfer of O."], "members": [{"member": "Sc(N(CH3)2)3 + CH3 → Sc(CH3NCH2)(N(CH3)2)2 + CH4", "ωB97M-V": -99.3, "PW6B95-D3(BJ)": -108.0, "PBE0-D3(BJ)": -97.9, "r²SCAN-D4": -96.7}, {"member": "Sc(N(CH3)2)3 + Cl → Sc(CH3NCH2)(N(CH3)2)2 + HCl", "note": "Its own record has doubts.", "ωB97M-V": -91.7, "PW6B95-D3(BJ)": -97.5, "PBE0-D3(BJ)": -94.4, "r²SCAN-D4": -104.9}, {"member": "Sc(N(CH3)2)3 + H → Sc(CH3NCH2)(N(CH3)2)2 + H2", "note": "Its own record has doubts.", "ωB97M-V": -91.7, "PW6B95-D3(BJ)": -99.8, "PBE0-D3(BJ)": -86.8, "r²SCAN-D4": -105.5}, {"member": "Sc(N(CH3)2)3 + NH2 → Sc(CH3NCH2)(N(CH3)2)2 + NH3", "note": "Its own record has doubts.", "ωB97M-V": -107.6, "PW6B95-D3(BJ)": -113.0, "PBE0-D3(BJ)": -106.4, "r²SCAN-D4": -106.9}, {"member": "Sc(N(CH3)2)3 + O → Sc(CH3NCH2)(N(CH3)2)2 + OH (O as a triplet)", "note": "Its own record has doubts.", "ωB97M-V": -90.3, "PW6B95-D3(BJ)": -94.8, "PBE0-D3(BJ)": -94.3, "r²SCAN-D4": -111.7}, {"member": "Sc(N(CH3)2)3 + OH → Sc(CH3NCH2)(N(CH3)2)2 + H2O", "note": "Its own record has doubts.", "ωB97M-V": -150.2, "PW6B95-D3(BJ)": -155.2, "PBE0-D3(BJ)": -149.6, "r²SCAN-D4": -155.1}], "agreement": {"margin": 4.0, "all methods": {"on_each_member's_sign": {"agree": 6, "disagree": 0}, "on_each_pair's_order": {"agree": 6, "disagree": 5, "too_close_to_tell": 4}}, "PW6B95-D3(BJ) against ωB97M-V": {"on_each_member's_sign": {"agree": 6, "disagree": 0}, "on_each_pair's_order": {"agree": 12, "disagree": 0, "too_close_to_tell": 3}, "mean_difference": -6.25, "mean_absolute_difference_as_percent_of_the_mean_size": 5.9, "mean_absolute_difference_in_changes_between_members_as_percent_of_their_mean_size": 8.7}, "PBE0-D3(BJ) against ωB97M-V": {"on_each_member's_sign": {"agree": 6, "disagree": 0}, "on_each_pair's_order": {"agree": 10, "disagree": 0, "too_close_to_tell": 5}, "mean_difference": 0.233, "mean_absolute_difference_as_percent_of_the_mean_size": 2.3, "mean_absolute_difference_in_changes_between_members_as_percent_of_their_mean_size": 16.2}, "r²SCAN-D4 against ωB97M-V": {"on_each_member's_sign": {"agree": 6, "disagree": 0}, "on_each_pair's_order": {"agree": 6, "disagree": 4, "too_close_to_tell": 5}, "mean_difference": -8.33, "mean_absolute_difference_as_percent_of_the_mean_size": 9.0, "mean_absolute_difference_in_changes_between_members_as_percent_of_their_mean_size": 48.4}}}, {"quantity": "the enthalpy of the fastest path's highest saddle over the free reactants at 298 K, in kJ/mol", "methods_and_checks": ["Single points in def2-TZVPD in PySCF, on ωB97X-D3(BJ) structures (or in a few cases ωB97X-V's) that the learned potential OrbMol-v2 proposed, with harmonic thermal terms. Each is one reaction of free molecules in the gas, which was listed by rule, and the pair may react faster in another way. Against measurements on small molecules, ωB97M-V missed three of our five marks. Its reaction enthalpies are off by 7 kJ/mol on average (8%) in 27 cases with no transition metal, which passed, and by 20 (24%) in 14 with one, which missed. Its 16 rates of abstraction are off threefold on average, which passed. Its 12 other rates are off twentyfold, and their changes between like cases by 106%, which missed. The worst are its only two of transition metals: Ti(NMe2)4 with NH3 is ten million times too slow, for no known reason, and Fe(CO)4 with H2, which changes spin, 20,000 times too fast. Its 20 activation energies are off by 7 kJ/mol (42%), which missed. In that order CCSD(T), which lacks that Ti case, is off by 6%, 16%, elevenfold, eightfold and 21%. Four more cases have no calculated rate. Nearly all the rates are of silanes and germanes, and none is of Mo, W, Ru, Rh or Ir, nor of an exchange between centres, a silylation, an addition to an oxo or a transfer of O."], "members": [{"member": "Sc(N(CH3)2)3 + CH3 → Sc(CH3NCH2)(N(CH3)2)2 + CH4", "ωB97M-V": 7.9, "PW6B95-D3(BJ)": -9.8, "PBE0-D3(BJ)": -11.7, "r²SCAN-D4": -20.6}, {"member": "Sc(N(CH3)2)3 + H → Sc(CH3NCH2)(N(CH3)2)2 + H2", "note": "Its own record has doubts.", "ωB97M-V": -28.2, "PW6B95-D3(BJ)": -42.3, "PBE0-D3(BJ)": -42.8, "r²SCAN-D4": -66.1}, {"member": "Sc(N(CH3)2)3 + NH2 → Sc(CH3NCH2)(N(CH3)2)2 + NH3", "note": "Its own record has doubts.", "ωB97M-V": -123.8, "PW6B95-D3(BJ)": -130.3, "PBE0-D3(BJ)": -135.7, "r²SCAN-D4": -143.2}, {"member": "Sc(N(CH3)2)3 + OH → Sc(CH3NCH2)(N(CH3)2)2 + H2O", "note": "Its own record has doubts.", "ωB97M-V": -215.6, "PW6B95-D3(BJ)": -217.1, "PBE0-D3(BJ)": -221.3, "r²SCAN-D4": -235.1}], "agreement": {"margin": 4.0, "all methods": {"on_each_member's_sign": {"agree": 3, "disagree": 1}, "on_each_pair's_order": {"agree": 6, "disagree": 0}}, "PW6B95-D3(BJ) against ωB97M-V": {"on_each_member's_sign": {"agree": 3, "disagree": 1}, "on_each_pair's_order": {"agree": 6, "disagree": 0}, "mean_difference": -9.95, "mean_absolute_difference_as_percent_of_the_mean_size": 10.6, "mean_absolute_difference_in_changes_between_members_as_percent_of_their_mean_size": 7.3}, "PBE0-D3(BJ) against ωB97M-V": {"on_each_member's_sign": {"agree": 3, "disagree": 1}, "on_each_pair's_order": {"agree": 6, "disagree": 0}, "mean_difference": -13.0, "mean_absolute_difference_as_percent_of_the_mean_size": 13.8, "mean_absolute_difference_in_changes_between_members_as_percent_of_their_mean_size": 5.8}, "r²SCAN-D4 against ωB97M-V": {"on_each_member's_sign": {"agree": 3, "disagree": 1}, "on_each_pair's_order": {"agree": 6, "disagree": 0}, "mean_difference": -26.3, "mean_absolute_difference_as_percent_of_the_mean_size": 28.0, "mean_absolute_difference_in_changes_between_members_as_percent_of_their_mean_size": 8.4}}}]}